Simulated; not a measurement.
{"formula": "Cr2SbS2", "space_group": "P2_1/m", "property": "altermagnetism and spin splitting", "method": {"name": "r²SCAN", "program": "dft", "known_error": "Its classing of a given order agreed with a second analysis for all 137 antiferromagnets in our tests, so it is as sure as the calculated order and structure."}, "notes": ["These values belong to the calculated collinear order, which may well not be the real one, and another order would have others.", "The values leave out spin–orbit coupling.", "The remaining notes are on the crystal's structure and ground state.", "r²SCAN can give a metal moments that are too large, or that the real one lacks, and can choose the wrong order.", "r²SCAN's large moments on Cr made several metals' volumes over 5% too large in our tests."], "structure": {"cell": {"a": 6.621, "b": 3.546, "c": 8.818, "beta": 106.58}, "sites": [["Cr", "2e", 0.1385, 0.25, 0.1402], ["Cr", "2e", 0.3287, 0.25, 0.5263], ["Sb", "2e", 0.9879, 0.25, 0.6446], ["S", "2e", 0.489, 0.25, 0.3228], ["S", "2e", 0.7804, 0.25, 0.0012]], "relaxed_in": "r²SCAN", "starting_structure": "a guess, made by putting other elements into another crystal's structure, and relaxing or resizing it with learned potentials"}, "values": {"is_altermagnet": false, "largest_spin_moment_within_a_sphere_μB": 2.6}, "ground_state": {"method": "r²SCAN", "program": "dft", "energy_above_hull_meV_per_atom": 108, "magnetic_order": "antiferromagnetic"}, "notes_on_the_results": {"notes": ["In the calculated order, spins are opposed in all of the Cr2–Cr2 pairs at 3.02 Å and in all of the Cr1–Cr1 pairs at 3.17 Å. An element's sites are numbered as they come in the structure. The real crystal's pattern can be another.", "It isn't an altermagnet, since an inversion takes one spin's atoms to the other's, which makes the two spins' bands the same at every k-point. None of the orders that were searched is one."]}}